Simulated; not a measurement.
{"formula": "Y2Pd4CuSb3", "space_group": "P-4m2", "property": "plasma frequency and Fermi velocity", "method": {"name": "r²SCAN", "program": "The DFT code and BoltzTraP2 26.3.1", "known_error": "In our tests on 28 metals, its plasma frequencies missed the measured ones by 13% in the median and were mostly too high, most of all in the magnets Fe and FeSn, at 1.7 and 2.6 times the measured."}, "notes": ["BoltzTraP2 interpolated the bands from 252 irreducible k-points. The sums over the Fermi surface are at 300 K, without spin–orbit coupling. The plasma frequency is Drude's, unscreened. All electrons are taken to have one mean free path λ, which isn't calculated. Correlations that make electrons heavier are left out."], "values": {"plasma_frequency_eV": 3.87, "rms_fermi_velocity_1e5_m_per_s": 5.09, "resistivity_times_mean_free_path_1e-16_ohm_m2": 17.9, "lowest_plasma_frequency_eV": 3.34, "highest_plasma_frequency_eV": 4.12, "resistivity_times_mean_free_path_along_best_axis_1e-16_ohm_m2": 15.9, "resistivity_times_mean_free_path_along_worst_axis_1e-16_ohm_m2": 24.1}, "structure": {"cell": {"a": 4.333, "c": 10.915}, "sites": [["Y", "2g", 0, 0.5, 0.2519], ["Pd", "1a", 0, 0, 0], ["Pd", "1b", 0.5, 0.5, 0], ["Pd", "2g", 0, 0.5, 0.6286], ["Cu", "1c", 0.5, 0.5, 0.5], ["Sb", "1d", 0, 0, 0.5], ["Sb", "2g", 0, 0.5, 0.86]], "relaxed_in": "r²SCAN", "starting_structure": "a guess, made by putting other elements into a known structure and scaling its cell"}, "ground_state": {"method": "r²SCAN", "program": "dft", "energy_above_hull_meV_per_atom": 124, "magnetic_order": "none"}, "notes_on_the_results": {"notes": ["The plasma frequency is 4.12 eV in the ab plane and 3.34 along c, with a root mean square of 3.87. On their own k-mesh, these sums have 0.45 states per eV and atom at the Fermi level.", "The resistivity times λ is 15.9 × 10⁻¹⁶ Ω m² in the ab plane and 24.1 along c, with a harmonic mean of 17.9."]}, "run_times": {"this_property": ["r²SCAN single point with band energies (10 atoms, 256 k-points, bands at 50 k-points): 32 s on 4 vCPUs (Intel Xeon).", "r²SCAN single point with band energies, 4 runs (10 atoms, 256 k-points): from 16 s (bands at 105 k-points) to 42 s (bands at 320 k-points) on 16 vCPUs (AMD EPYC), summing to 1.9 min.", "BoltzTraP2, band interpolation and Boltzmann transport, 3 runs (10 atoms, 6 bands): from 3 s (50 irreducible k-points) to 5 s (252 irreducible k-points) on 4 vCPUs (AMD EPYC), summing to 12 s.", "Together these used 33 vCPU-minutes."]}}